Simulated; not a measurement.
{"formula": "TlLuNb6Cl18", "space_group": "R3", "property": "Bader charges", "method": {"name": "r²SCAN, with Bader's analysis of the density", "program": "our DFT code", "known_error": "In our tests on over 100 crystals, our DFT code's and VASP's mean charges of an element differed by 0.01 e in the median, and by about 0.3 e at most, in perchlorates, where our DFT code's match a calculation with all the electrons."}, "notes": ["Sites are numbered by element in the order of the structure's list, and are given only where an element's atoms differ by 0.05 e or more.", "A Bader charge is not an oxidation state: in a salt it's usually smaller, and in an alloy it also counts how the atoms share the space.", "Our own script averages the atoms' charges, and gives any maximum of the density on a bond between two like atoms of a non-metal or metalloid to those atoms.", "The values leave out spin–orbit coupling.", "The remaining notes are on the crystal's structure and ground state.", "The gap of a halide in r²SCAN is typically 25 to 35% too narrow, by our tests."], "values": {"mean_charges_e": {"Tl": 0.82, "Lu": 2.16, "Nb": 1.39, "Cl": -0.63}, "charges_of_unlike_sites_e": {"Cl1": -0.7, "Cl2": -0.6, "Cl3": -0.58, "Cl4": -0.71, "Cl5": -0.6, "Cl6": -0.6}, "mean_basin_volumes_Å3": {"Tl": 32.0, "Lu": 13.5, "Nb": 13.8, "Cl": 27.3}}, "structure": {"cell": {"a": 9.345, "c": 25.452}, "sites": [["Tl", "3a", 0, 0, 0.0027], ["Lu", "3a", 0, 0, 0.2802], ["Nb", "9b", 0.043, 0.1976, 0.8281], ["Nb", "9b", 0.1797, 0.7108, 0.4015], ["Cl", "9b", 0.0232, 0.2383, 0.2227], ["Cl", "9b", 0.0514, 0.2334, 0.6712], ["Cl", "9b", 0.0522, 0.2514, 0.4488], ["Cl", "9b", 0.1197, 0.6944, 0.0069], ["Cl", "9b", 0.1343, 0.7181, 0.7806], ["Cl", "9b", 0.1513, 0.7174, 0.5586]], "relaxed_in": "r²SCAN", "starting_structure": "a guess, made by putting other elements into another crystal's structure, and relaxing or resizing it with learned potentials"}, "ground_state": {"method": "r²SCAN", "program": "our DFT code", "energy_above_hull_meV_per_atom": 0, "magnetic_order": "none"}, "notes_on_the_results": {"notes": ["The basins leave out 3% of the cell, where the density is under 0.001 electrons per bohr³."]}, "run_times": {"this_property": ["Our DFT code, r²SCAN single point with Bader charges (26 atoms, 4×4×4 k-mesh): 25 s on 16 vCPUs (Intel Xeon)."]}}